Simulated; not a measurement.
{"material": "P4₂/mnm SnO₂(101) on C2/c Ta₂O₅(100)", "family": "junctions of semiconductors and insulators", "design": {"substrate": "Ta2O5", "film": "SnO2", "fit": 1}, "method": "One abrupt interface between two stoichiometric slabs in vacuum, at 0 K, with the film strained to the substrate. Indices are on the axes of each space group's standard setting. Each crystal was relaxed beforehand in r²SCAN+rVV10 in VASP. The learned potential PET-MAD ranked its faces and endings, and with D3 chose the arrangement, and but for magnetic metals and some other magnets set the film's thinning and inner displacements and each slab's far face, which DFT holds as they are. r²SCAN+rVV10 in our DFT code (PAW, 480 eV, dipole correction) relaxed up to 6 Å on each side of the interface, and the same atoms of each slab alone, for up to three pairs of endings. The values are those of the pair with the highest work of separation less the cost of its two cuts, which is the potential's less what the bare slabs gain in DFT. Band edges are those of the unstrained bulk crystals in HSE06, plus any spin–orbit shift from r²SCAN in VASP, lined up by the atoms' potentials in each slab's middle, and followed to the interface along any field there.", "check_against_measurements": {"summary": "The valence offsets were compared with published measurements on 103 pairs, whatever face was measured, and the conduction offsets on 40, many of them derived from measured gaps. They were 0.91 and 0.93 eV off (root mean square). Half of the valence offsets were within 0.38 eV, but 19 missed by over 1 eV, and the worst by 3.9 eV. Sorted afterwards, those with a face that is said to be made neutral by a partly filled plane, or with a warning of a field, did no better than predicting no change, and those with a gap of over 6 eV were about 1.2 eV off. The work and the dipole are unchecked. About a fifth of the library was added after this comparison: most of its magnets, ordered alloys and semimetals, every crystal of over 24 atoms, and those with Pr, Nd or a noble gas.", "properties": {"valence offset": {"bar": "missed, with a mean error in a change of 0.92 eV, against a bar of 0.35 and 1.76 for predicting no change", "least_change_taken_as_resolved": "0.95 eV"}, "conduction offset": {"bar": "missed, with a mean error in a change of 0.70 eV, against a bar of 0.35 and 1.42 for predicting no change", "least_change_taken_as_resolved": "0.95 eV"}}}, "known_limit": "Our DFT code often warns that a k-mesh, which is shifted off Γ, lacks the crystal's symmetry. For 107 bulk crystals with that warning, the HSE06 gaps were within 0.1 eV of VASP's. Its effect on the slabs is untested.", "warnings": ["This is the B form of Ta₂O₅, which is made under pressure, and not the form of usual films.", "Nothing tests how far the two crystals would react in time, or whether this interface could be grown. Other faces, endings or oxygen contents can give very different values."], "substrate": {"formula": "Ta2O5", "space_group": "C2/c", "lattice_lengths_A": [12.798, 4.838, 5.511], "face": "(100)", "cells_in_the_ending": 1, "outer_planes_before_relaxing": "O₂, Ta₂ at 0.8 Å, O₂ at 1.2 Å, O₂ at 2.5 Å", "on_the_relaxed_bare_face": "each element's outermost atom lies at a depth of 0.0 Å for O and 0.8 Å for Ta", "hse06_gap_eV": 4.69, "r2scan_rvv10_gap_without_spin_orbit_coupling_eV": 3.68, "spin_orbit_coupling_included": true, "bare_ionisation_energy_eV": 8.86, "bare_electron_affinity_eV": 4.18}, "film": {"formula": "SnO2", "space_group": "P4_2/mnm", "lattice_lengths_A": [4.752, 4.752, 3.205], "face": "(101)", "cells_in_the_ending": 1, "outer_planes_before_relaxing": "O₂, Sn₂ at 0.8 Å, O₂ at 1.6 Å, O₂ at 2.7 Å", "on_the_relaxed_bare_face": "each element's outermost atom lies at a depth of 0.0 Å for O and 0.9 Å for Sn", "note": "The lattice lengths are the unstrained crystal's, and the bare levels the strained film's.", "hse06_gap_eV": 2.85, "r2scan_rvv10_gap_without_spin_orbit_coupling_eV": 1.75, "spin_orbit_coupling_included": true, "bare_ionisation_energy_eV": 8.7, "bare_electron_affinity_eV": 5.85}, "fit": "1 cell of SnO₂(101) on 1 of Ta₂O₅(100), with [010] along [010], in 26.7 Å² and 84 atoms; the film is strained by +1.8% and −3.9% in the plane and +0.9% along its normal", "values": {"valence_offset_eV": -0.07, "conduction_offset_eV": -1.91, "work_of_separation_J_per_m2": 3.2, "shortest_distance_across_A": 2.08, "interface_dipole_eV": -0.23, "alignment": "between types I and II, as the two valence edges are nearly level"}, "standard_errors": {}, "definitions": {"valence_offset_eV": "The film's valence edge less the substrate's.", "conduction_offset_eV": "The film's conduction edge less the substrate's.", "work_of_separation_J_per_m2": "The energy to part the interface into two relaxed slabs, with the film still strained.", "shortest_distance_across_A": "The shortest distance between an atom of the substrate and one of the film.", "interface_dipole_eV": "How far joining raises the film's levels against the substrate's, from where a common vacuum level puts them."}, "search": ["the learned potential PET-MAD, with D3's dispersion, relaxed 32 placings, and has a work of separation of 3.06 J/m² for this one", "Ta₂O₅ ends, before relaxing and in one cell of its face, in O₂, Ta₂ at 0.8 Å, O₂ at 1.2 Å, O₂ at 2.5 Å", "SnO₂ ends, before relaxing and in one cell of its face, in O₂, Sn₂ at 0.8 Å, O₂ at 1.6 Å, O₂ at 2.7 Å"], "other_endings": [], "bonding": "shortest distance across 2.08 Å (Sn–O, the film's atom first); contacts within 1.17 times their covalent radii and 0.7 Å of both atoms' shortest: Sn–O 7.5 per nm² at 2.08 Å, O–Ta 7.5 per nm² at 2.09 Å", "structure": {"cell_A": [[4.838, 0.0, 0.0], [0.0, 5.511, 0.0], [0.0, 0.0, 50.4]], "symbols": "O O Ta Ta O O O O O O Ta Ta O O O O Ta Ta O O O O O O Ta Ta O O O O Ta Ta O O O O O O Ta Ta O O O O Sn Sn O O O O Sn Sn O O O O Sn Sn O O O O Sn Sn O O O O Sn Sn O O O O Sn Sn O O O O Sn Sn O O", "substrate_atoms": 42, "positions_from_the_learned_potential_A": [[0.14, 5.14, 7.07], [4.69, 2.39, 7.07], [1.07, 3.65, 7.87], [3.75, 0.89, 7.87], [2.27, 2.12, 7.88], [2.56, 4.88, 7.88], [4.34, 0.99, 9.67], [0.49, 3.74, 9.67], [2.7, 2.86, 11.01], [2.14, 0.11, 11.01], [3.64, 1.34, 11.4], [1.2, 4.09, 11.4], [4.49, 5.05, 12.22], [0.35, 2.29, 12.22], [2.77, 1.22, 13.32], [2.07, 3.98, 13.32], [3.61, 4.94, 14.14], [1.23, 2.19, 14.14], [4.56, 3.41, 14.52], [0.27, 0.66, 14.52], [1.96, 2.55, 15.87], [2.88, 5.3, 15.87], [0.27, 4.44, 17.21], [4.56, 1.68, 17.21], [1.23, 2.91, 17.6], [3.61, 0.15, 17.6], [2.07, 1.12, 18.42], [2.77, 3.88, 18.42], [0.35, 2.8, 19.52], [4.49, 0.05, 19.52], [1.19, 1.0, 20.34], [3.65, 3.76, 20.34], [2.13, 4.98, 20.72], [2.71, 2.23, 20.72], [4.37, 4.15, 22.06], [0.47, 1.4, 22.06], [2.7, 0.59, 23.38], [2.14, 3.34, 23.38], [3.64, 4.58, 23.78], [1.2, 1.82, 23.78], [4.53, 2.79, 24.61], [0.31, 0.04, 24.61], [0.37, 4.33, 43.33], [4.47, 1.57, 43.33], [3.8, 3.19, 42.46], [1.04, 0.44, 42.47], [2.11, 2.12, 41.77], [2.73, 4.87, 41.77], [0.3, 0.61, 40.58], [4.54, 3.37, 40.57], [3.6, 5.02, 39.84], [1.24, 2.27, 39.84], [2.13, 3.9, 39.01], [2.7, 1.14, 39.01], [0.26, 2.42, 38.0], [4.58, 5.17, 38.0], [3.63, 1.26, 37.16], [1.21, 4.01, 37.16], [2.16, 0.1, 36.33], [2.68, 2.86, 36.33], [0.26, 4.14, 35.32], [4.58, 1.38, 35.32], [3.63, 2.98, 34.48], [1.21, 0.23, 34.48], [2.16, 1.83, 33.65], [2.68, 4.58, 33.65], [0.26, 0.35, 32.64], [4.58, 3.1, 32.64], [3.63, 4.71, 31.8], [1.21, 1.95, 31.8], [2.16, 3.55, 30.97], [2.68, 0.79, 30.97], [0.29, 2.07, 29.95], [4.55, 4.83, 29.95], [3.63, 0.95, 29.14], [1.21, 3.71, 29.14], [2.1, 5.36, 28.33], [2.73, 2.61, 28.33], [0.33, 3.81, 27.26], [4.51, 1.05, 27.26], [3.61, 2.72, 26.48], [1.22, 5.47, 26.47], [2.02, 1.67, 25.69], [2.81, 4.42, 25.69]], "relaxed_positions_A": [[0.14, 5.14, 7.07], [4.69, 2.39, 7.07], [1.07, 3.65, 7.87], [3.75, 0.89, 7.87], [2.27, 2.12, 7.88], [2.56, 4.88, 7.88], [4.34, 0.99, 9.67], [0.49, 3.74, 9.67], [2.7, 2.86, 11.01], [2.14, 0.11, 11.01], [3.64, 1.34, 11.4], [1.2, 4.09, 11.4], [4.49, 5.05, 12.22], [0.35, 2.29, 12.22], [2.77, 1.22, 13.32], [2.07, 3.98, 13.32], [3.61, 4.94, 14.14], [1.23, 2.19, 14.14], [4.56, 3.41, 14.52], [0.27, 0.66, 14.52], [1.96, 2.55, 15.87], [2.88, 5.3, 15.87], [0.27, 4.44, 17.21], [4.56, 1.68, 17.21], [1.23, 2.91, 17.6], [3.61, 0.15, 17.6], [2.07, 1.12, 18.42], [2.77, 3.88, 18.42], [0.35, 2.81, 19.52], [4.49, 0.05, 19.52], [1.19, 1.01, 20.34], [3.65, 3.76, 20.34], [2.14, 5.0, 20.72], [2.69, 2.24, 20.72], [4.38, 4.14, 22.06], [0.46, 1.38, 22.06], [2.69, 0.56, 23.39], [2.15, 3.32, 23.39], [3.64, 4.56, 23.78], [1.2, 1.8, 23.78], [4.53, 2.78, 24.62], [0.31, 0.03, 24.62], [0.37, 4.33, 43.34], [4.47, 1.57, 43.34], [3.8, 3.19, 42.47], [1.04, 0.44, 42.47], [2.11, 2.12, 41.77], [2.73, 4.87, 41.77], [0.3, 0.61, 40.58], [4.54, 3.37, 40.58], [3.6, 5.02, 39.85], [1.24, 2.27, 39.85], [2.13, 3.9, 39.02], [2.7, 1.14, 39.02], [0.26, 2.41, 38.0], [4.58, 5.17, 38.0], [3.63, 1.26, 37.17], [1.21, 4.01, 37.17], [2.16, 0.1, 36.33], [2.68, 2.86, 36.33], [0.26, 4.14, 35.32], [4.58, 1.38, 35.32], [3.63, 2.98, 34.49], [1.21, 0.23, 34.49], [2.16, 1.82, 33.65], [2.68, 4.58, 33.65], [0.26, 0.35, 32.64], [4.58, 3.1, 32.64], [3.63, 4.7, 31.81], [1.21, 1.95, 31.81], [2.16, 3.55, 30.97], [2.68, 0.79, 30.97], [0.29, 2.06, 29.96], [4.55, 4.82, 29.96], [3.63, 0.94, 29.14], [1.21, 3.7, 29.14], [2.1, 5.36, 28.34], [2.73, 2.6, 28.34], [0.33, 3.8, 27.26], [4.51, 1.04, 27.26], [3.61, 2.71, 26.48], [1.23, 5.46, 26.48], [2.02, 1.67, 25.7], [2.82, 4.42, 25.7]], "largest_force_eV_per_A": 0.015}, "run_times": ["structure search with the learned potential PET-MAD and D3 (84 atoms): 146 s on 16 vCPUs (Intel Xeon).", "r²SCAN+rVV10 potentials and edges of a bulk crystal in our DFT code, 2 runs (6 to 14 atoms): 6 to 9 s each on 16 vCPUs (Intel Xeon).", "HSE06 band edges of a bulk crystal in our DFT code, 2 runs (6 to 14 atoms): 5 to 10 s each on 16 vCPUs (AMD EPYC).", "r²SCAN+rVV10 relaxation of a slab in our DFT code, 3 runs (42 to 84 atoms): 39 to 176 s each on 16 vCPUs (AMD EPYC).", "r²SCAN+rVV10 single point of a slab in our DFT code, 3 runs (42 to 84 atoms): 16 to 154 s each on 16 vCPUs (AMD EPYC, Intel Xeon)."]}